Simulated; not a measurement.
{"formula": "Y2Pt3AgSn4", "space_group": "P-4m2", "property": "plasma frequency and Fermi velocity", "method": {"name": "r²SCAN", "program": "The DFT code and BoltzTraP2 26.3.1", "known_error": "In our tests on 28 metals, its plasma frequencies missed the measured ones by 13% in the median and were mostly too high, most of all in the magnets Fe and FeSn, at 1.7 and 2.6 times the measured."}, "notes": ["BoltzTraP2 interpolated the bands from 594 irreducible k-points. The sums over the Fermi surface are at 300 K, without spin–orbit coupling. The plasma frequency is Drude's, unscreened. All electrons are taken to have one mean free path λ, which isn't calculated. Correlations that make electrons heavier are left out."], "values": {"plasma_frequency_eV": 5.08, "rms_fermi_velocity_1e5_m_per_s": 7.73, "resistivity_times_mean_free_path_1e-16_ohm_m2": 15.1, "lowest_plasma_frequency_eV": 4.99, "highest_plasma_frequency_eV": 5.13, "resistivity_times_mean_free_path_along_best_axis_1e-16_ohm_m2": 14.6, "resistivity_times_mean_free_path_along_worst_axis_1e-16_ohm_m2": 16.0}, "structure": {"cell": {"a": 4.433, "c": 11.178}, "sites": [["Y", "2g", 0, 0.5, 0.241], ["Pt", "1a", 0, 0, 0], ["Pt", "2g", 0, 0.5, 0.633], ["Ag", "1b", 0.5, 0.5, 0], ["Sn", "1c", 0.5, 0.5, 0.5], ["Sn", "1d", 0, 0, 0.5], ["Sn", "2g", 0, 0.5, 0.8632]], "relaxed_in": "r²SCAN", "starting_structure": "a guess, made by putting other elements into a known structure and scaling its cell"}, "ground_state": {"method": "r²SCAN", "program": "dft", "energy_above_hull_meV_per_atom": 115, "magnetic_order": "none"}, "notes_on_the_results": {"notes": ["The plasma frequency is 5.13 eV in the ab plane and 4.99 along c, with a root mean square of 5.08. On their own k-mesh, these sums have 0.36 states per eV and atom at the Fermi level.", "The resistivity times λ is 14.6 × 10⁻¹⁶ Ω m² in the ab plane and 16.0 along c, with a harmonic mean of 15.1."]}, "run_times": {"this_property": ["r²SCAN single point with band energies (10 atoms, 196 k-points, bands at 50 k-points): 26 s on 4 vCPUs (AMD EPYC).", "r²SCAN single point with band energies, 6 runs (10 atoms, 196 k-points): from 12 s (bands at 105 k-points) to 34 s (bands at 320 k-points) on 16 vCPUs (AMD EPYC), summing to 2.7 min.", "BoltzTraP2, band interpolation and Boltzmann transport, 4 runs (10 atoms, 6 bands): from 7 s (50 irreducible k-points) to 10 s (105 irreducible k-points) on 4 vCPUs (AMD EPYC), summing to 34 s.", "Together these used 47 vCPU-minutes."]}}